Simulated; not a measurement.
{"material": "P2₁3 PtAl(100) on Ia-3 Ho₂O₃(100)", "family": "metals on semiconductors and insulators", "design": {"substrate": "Ho2O3", "film": "PtAl", "fit": 1}, "method": "One abrupt interface between two stoichiometric slabs in vacuum, at 0 K, with the film strained to the substrate. Indices are on the axes of each space group's standard setting. Each crystal was relaxed beforehand in r²SCAN+rVV10 in VASP. The learned potential PET-MAD ranked its faces and endings, and with D3 chose the arrangement, and but for magnetic metals and some other magnets set the film's thinning and inner displacements and each slab's far face, which DFT holds as they are. r²SCAN+rVV10 in our DFT code (PAW, 480 eV, dipole correction) relaxed up to 6 Å on each side of the interface, and the same atoms of each slab alone, for up to three pairs of endings. The values are those of the pair with the highest work of separation less the cost of its two cuts, which is the potential's less what the bare slabs gain in DFT. Band edges are those of the unstrained bulk crystals in HSE06, plus any spin–orbit shift from r²SCAN in VASP, lined up by the atoms' potentials in each slab's middle, and followed to the interface along any field there.", "check_against_measurements": {"summary": "The barriers were compared with published measurements on 249 pairs, whatever face was measured and with a pair's two barriers related by its measured gap, and were 0.45 eV off for electrons and 0.53 for holes (root mean square), with the largest misses on wide gaps. Their differences between two substrates under one metal beat predicting none, though for electrons only narrowly without the gaps of over 5 eV, but those between two metals on one substrate didn't: they were 0.44 eV off against 0.38, though 70% of those measured at 0.2 eV or more had the right sign. The works were compared with those of 62 pairs, mostly from liquid drops on ceramics or glass and then raised by 28% (the median by which the solid metals' calculated surface energies exceed their liquids' measured surface tensions), and were 0.76 J/m² too high on average, most of all on nitrides, SiC and diamond, and their differences were worse than predicting none (1.04 against 0.54 J/m²). The dipole is unchecked. Where two metals' barriers were calculated to differ by 0.65 eV or more, the measured difference was typically a third of that, so a ranking of metals is the calculation's, and may not hold in real contacts. The 25 electron barriers that were calculated at 0.6 eV or less, with 1.5 eV or more for holes, were 0.5 eV too low on average. About a fifth of the library was added after this comparison: most of its magnets, ordered alloys and semimetals, every crystal of over 24 atoms, and those with Pr, Nd or a noble gas. Eleven electron barriers with those metals, seven of them Cr's, were then 0.77 eV off, or 0.43 without Cr on BN, which was 2.2 eV too low. Three more were stopped unfinished.", "properties": {"electron barrier": {"bar": "missed, with an error in a change of substrate of 0.63 eV, against a bar of 0.40 and 1.31 for predicting no change", "least_change_taken_as_resolved": "0.65 eV"}, "hole barrier": {"bar": "missed, with an error in a change of substrate of 0.80 eV, against a bar of 0.40 and 1.71 for predicting no change", "least_change_taken_as_resolved": "0.8 eV"}}, "failed": {"a barrier's change between two metals on one substrate": "an error of 0.44 eV, against a bar of 0.40 and 0.38 for predicting no change", "work of separation": "an error in a change of 1.04 J/m², against a bar of 0.45 and 0.54 for predicting no change"}}, "known_limit": "Against measurements of liquid metals on crystals with a gap, this method's works of separation did worse than predicting no change. They are those of ideal, clean faces, and can be many times the measured ones, above all on diamond, SiC and nitrides. Where our DFT code holds a lanthanide's 4f shell in the core, it uses pslibrary's PAW files with an added f projector. That projector was set by agreement with VASP, so a repeat in VASP isn't wholly independent.", "warnings": ["The 4f electrons of Ho are held in the core, as for a trivalent atom, by pslibrary's PAW files with an added f projector that was set by agreement with VASP.", "Only those faces of Ho₂O₃ that have small cells were tried, so it may have one of lower energy.", "Nothing tests how far the two crystals would react in time, or whether this interface could be grown. Other faces, endings or oxygen contents can give very different values."], "caution": "Some of these results are doubtful; see the notes after them.", "substrate": {"formula": "Ho2O3", "space_group": "Ia-3", "lattice_lengths_A": [10.5, 10.5, 10.5], "face": "(100)", "cells_in_the_ending": 1, "outer_planes_before_relaxing": "O₂, Ho₂ at 1.3 Å, Ho₂ at 1.6 Å, O₆ at 2.4 Å (the cut goes through a plane of O₈, and leaves it partly filled, with O₂)", "on_the_relaxed_bare_face": "each element's outermost atom lies at a depth of 0.0 Å for O and 1.1 Å for Ho", "hse06_gap_eV": 5.54, "r2scan_rvv10_gap_without_spin_orbit_coupling_eV": 4.48, "spin_orbit_coupling_included": true, "bare_ionisation_energy_eV": 7.54, "bare_electron_affinity_eV": 2.01}, "film": {"formula": "PtAl", "space_group": "P2_13", "lattice_lengths_A": [4.869, 4.869, 4.869], "face": "(100)", "cells_in_the_ending": 1, "outer_planes_before_relaxing": "PtAl, PtAl at 0.9 Å, PtAl at 2.4 Å", "on_the_relaxed_bare_face": "each element's outermost atom lies at a depth of 0.0 Å for Al and 0.0 Å for Pt", "note": "The lattice lengths are the unstrained crystal's, and the bare levels the strained film's.", "bare_work_function_eV": 4.59}, "fit": "5 cells of PtAl(100) on 1 of Ho₂O₃(100), with [02-1] along [001], in 110.2 Å² and 260 atoms; the film is strained by −3.6% and −3.6% in the plane and +3.9% along its normal", "values": {"electron_barrier_eV": 2.05, "hole_barrier_eV": 3.49, "work_of_separation_J_per_m2": 1.25, "shortest_distance_across_A": 1.75, "interface_dipole_eV": 0.54}, "standard_errors": {}, "definitions": {"electron_barrier_eV": "The substrate's conduction edge less the Fermi level.", "hole_barrier_eV": "The Fermi level less the substrate's valence edge.", "work_of_separation_J_per_m2": "The energy to part the interface into two relaxed slabs, with the film still strained.", "shortest_distance_across_A": "The shortest distance between an atom of the substrate and one of the film.", "interface_dipole_eV": "How far joining raises the film's levels against the substrate's, from where a common vacuum level puts them."}, "search": ["the learned potential PET-MAD, with D3's dispersion, relaxed 96 placings of 2 pairs of endings, and has a work of separation of 1.32 J/m² for this one", "Ho₂O₃ ends, before relaxing and in one cell of its face, in O₂, Ho₂ at 1.3 Å, Ho₂ at 1.6 Å, O₆ at 2.4 Å (the cut goes through a plane of O₈, and leaves it partly filled, with O₂)", "PtAl ends, before relaxing and in one cell of its face, in PtAl, PtAl at 0.9 Å, PtAl at 2.4 Å", "PtAl is chiral, and the search may have laid it in either hand", "the potential has no spin, and was given Y in place of Ho"], "other_endings": ["in the same DFT with Ho₂O₃ ending in O, Ho₂ at 1.3 Å, Ho₂ at 1.6 Å, O₇ at 2.5 Å (the cut goes through a plane of O₈, and leaves it partly filled, with O), which ranks 0.13 J/m² behind: electron barrier 2.85 eV, hole barrier 2.69 eV, dipole +1.77 eV and work of separation 1.28 J/m², with a bare ionisation energy of 5.51 eV for Ho₂O₃ and Al–O nearest across (its joined cell's furthest atom, of O, moved 1.45 Å; less sure, for states deep in a bare slab's gap, a rearranged joined cell and a rearranged bare slab)"], "bonding": "shortest distance across 1.75 Å (Al–O, the film's atom first); contacts within 1.17 times their covalent radii and 0.7 Å of both atoms' shortest: Al–O 1.8 per nm² at 1.75 Å, Pt–O 1.8 per nm² at 2.34–2.36 Å, Pt–Ho 3.6 per nm² at 2.89–3.59 Å, Al–Ho 0.9 per nm² at 3.53 Å", "structure": {"cell_A": [[10.5, 0.0, 0.0], [0.0, 10.5, 0.0], [0.0, 0.0, 50.4]], "symbols": "O O Ho Ho Ho Ho O O O O O O O O O O Ho Ho Ho Ho Ho Ho Ho Ho O O O O O O O O O O O O Ho Ho Ho Ho Ho Ho Ho Ho O O O O O O O O O O O O Ho Ho Ho Ho Ho Ho Ho Ho O O O O O O O O O O O O Ho Ho Ho Ho Ho Ho Ho Ho O O O O O O O O O O O O Ho Ho Ho Ho Ho Ho Ho Ho O O O O O O O O O O O O Ho Ho Ho Ho Ho Ho Ho Ho O O O O O O O O O O O O Ho Ho Ho Ho Ho Ho Ho Ho O O O O O O O O O O Ho Ho Ho Ho O O Pt Al Al Pt Pt Al Al Pt Pt Al Al Pt Pt Al Al Pt Pt Al Al Pt Pt Al Al Pt Pt Al Al Pt Pt Al Al Pt Pt Al Al Pt Pt Al Al Pt Pt Al Al Pt Pt Al Al Pt Pt Al Al Pt Pt Al Al Pt Pt Al Al Pt Pt Al Al Pt Pt Al Al Pt Pt Al Al Pt Pt Al Al Pt Pt Al Al Pt Pt Al Al Pt Pt Al Al Pt Pt Al Al Pt Pt Al Al Pt Pt Al Al Pt", "substrate_atoms": 160, "positions_from_the_learned_potential_A": [[8.85, 6.67, 7.35], [3.6, 9.08, 7.35], [4.66, 7.72, 8.52], [9.91, 8.03, 8.52], [2.77, 10.4, 8.79], [8.02, 5.36, 8.79], [1.24, 8.83, 9.54], [9.36, 3.8, 9.66], [6.49, 6.92, 9.54], [4.11, 1.45, 9.66], [3.59, 6.32, 9.73], [8.84, 9.43, 9.73], [6.58, 4.08, 10.07], [1.33, 1.18, 10.06], [9.35, 6.61, 10.12], [4.09, 9.14, 10.12], [7.81, 7.96, 11.09], [7.98, 2.77, 11.01], [2.74, 2.49, 11.01], [2.55, 7.79, 11.09], [5.15, 0.3, 11.15], [10.4, 4.95, 11.15], [0.03, 10.23, 11.03], [5.27, 5.52, 11.03], [9.38, 1.3, 12.15], [4.13, 3.96, 12.15], [6.36, 9.26, 12.19], [1.11, 6.5, 12.19], [3.66, 1.14, 12.48], [1.59, 9.36, 12.47], [6.84, 6.39, 12.47], [8.91, 4.12, 12.48], [3.96, 6.82, 12.59], [6.53, 1.61, 12.39], [9.21, 8.94, 12.6], [1.27, 3.64, 12.39], [2.63, 5.23, 13.39], [7.88, 0.02, 13.39], [10.2, 2.61, 13.73], [0.32, 7.91, 13.74], [5.57, 7.84, 13.74], [4.94, 2.64, 13.73], [7.87, 5.25, 14.1], [2.62, 0.0, 14.1], [6.51, 3.66, 14.9], [3.98, 8.91, 14.9], [1.26, 1.59, 14.9], [9.23, 6.84, 14.9], [6.84, 9.36, 15.03], [8.91, 1.14, 15.03], [3.66, 4.11, 15.03], [1.59, 6.39, 15.03], [1.14, 9.23, 15.36], [6.39, 6.51, 15.36], [4.11, 1.26, 15.36], [9.36, 3.98, 15.36], [2.62, 2.62, 16.39], [2.62, 7.87, 16.39], [7.87, 7.87, 16.39], [7.87, 2.62, 16.39], [0.0, 5.59, 16.39], [5.25, 10.16, 16.39], [5.25, 4.91, 16.39], [0.0, 0.34, 16.39], [4.11, 6.51, 17.42], [9.36, 9.23, 17.42], [1.14, 3.98, 17.42], [6.39, 1.26, 17.42], [8.91, 6.39, 17.75], [6.84, 4.11, 17.75], [1.59, 1.14, 17.75], [3.66, 9.36, 17.75], [9.23, 1.59, 17.87], [1.26, 6.84, 17.87], [3.98, 3.66, 17.87], [6.51, 8.91, 17.87], [7.87, 0.0, 18.67], [2.62, 5.25, 18.67], [4.91, 7.87, 19.01], [5.59, 2.62, 19.01], [0.34, 2.62, 19.01], [10.16, 7.87, 19.01], [2.62, 0.0, 19.35], [7.87, 5.25, 19.35], [1.26, 8.91, 20.15], [9.23, 3.66, 20.15], [6.51, 6.84, 20.15], [3.98, 1.59, 20.15], [1.59, 4.11, 20.28], [3.66, 6.39, 20.28], [8.91, 9.36, 20.28], [6.84, 1.14, 20.28], [6.39, 3.98, 20.61], [1.14, 1.26, 20.61], [9.36, 6.51, 20.61], [4.11, 9.23, 20.61], [7.87, 7.87, 21.64], [7.87, 2.62, 21.64], [2.62, 2.62, 21.64], [2.62, 7.87, 21.64], [5.25, 0.34, 21.64], [0.0, 4.91, 21.64], [0.0, 10.16, 21.64], [5.25, 5.59, 21.64], [9.36, 1.26, 22.67], [4.11, 3.98, 22.67], [6.39, 9.23, 22.67], [1.14, 6.51, 22.67], [3.66, 1.14, 23.0], [1.59, 9.36, 23.0], [6.84, 6.39, 23.0], [8.91, 4.11, 23.0], [3.98, 6.84, 23.12], [6.51, 1.59, 23.12], [9.23, 8.91, 23.12], [1.26, 3.66, 23.12], [2.64, 5.22, 23.93], [7.89, 0.03, 23.93], [10.18, 2.6, 24.28], [0.3, 7.86, 24.28], [5.55, 7.88, 24.28], [4.94, 2.65, 24.28], [7.88, 5.26, 24.64], [2.63, 10.49, 24.63], [6.55, 3.66, 25.44], [3.99, 8.92, 25.65], [1.29, 1.57, 25.42], [9.24, 6.83, 25.65], [6.85, 9.38, 25.56], [8.9, 1.15, 25.58], [3.66, 4.1, 25.56], [1.59, 6.36, 25.55], [1.11, 9.2, 25.84], [6.38, 6.56, 25.85], [4.17, 1.26, 25.87], [9.39, 3.98, 25.87], [2.68, 2.56, 26.96], [2.5, 7.78, 26.96], [7.77, 7.99, 26.98], [7.95, 2.67, 26.98], [0.13, 5.5, 26.91], [5.37, 10.23, 26.92], [5.23, 5.0, 26.93], [10.49, 0.26, 26.96], [3.91, 6.45, 27.88], [9.17, 9.32, 27.95], [1.18, 3.86, 27.99], [6.42, 1.34, 28.07], [6.9, 4.24, 28.23], [1.69, 1.01, 28.23], [9.32, 1.61, 28.51], [1.16, 6.74, 28.35], [4.0, 3.64, 28.5], [6.44, 9.03, 28.37], [7.84, 10.41, 29.32], [2.58, 5.32, 29.23], [5.8, 2.94, 29.48], [0.59, 2.27, 29.56], [1.18, 4.09, 30.66], [7.29, 1.71, 30.67], [2.95, 2.28, 43.01], [0.46, 2.06, 43.05], [1.89, 4.33, 42.18], [1.48, 10.42, 42.09], [3.88, 3.76, 40.49], [2.21, 1.87, 40.58], [4.95, 1.69, 39.58], [1.16, 3.99, 39.58], [2.97, 2.27, 38.04], [0.45, 2.05, 38.04], [1.93, 4.36, 37.07], [1.5, 10.45, 37.07], [3.9, 3.77, 35.54], [2.22, 1.87, 35.53], [4.91, 1.65, 34.59], [1.16, 3.99, 34.58], [2.96, 2.25, 33.06], [0.42, 2.03, 33.04], [2.02, 4.4, 32.16], [1.47, 10.49, 32.0], [5.05, 8.58, 43.01], [2.56, 8.36, 43.05], [3.99, 0.13, 42.18], [3.58, 6.22, 42.09], [5.98, 10.06, 40.49], [4.31, 8.17, 40.58], [7.05, 7.99, 39.58], [3.26, 10.29, 39.58], [5.07, 8.57, 38.04], [2.55, 8.35, 38.04], [4.02, 0.15, 37.07], [3.62, 6.25, 37.08], [5.99, 10.04, 35.55], [4.33, 8.15, 35.51], [7.04, 7.95, 34.51], [3.23, 10.24, 34.61], [5.02, 8.54, 33.0], [2.5, 8.36, 32.79], [3.96, 0.13, 32.05], [3.67, 6.22, 32.02], [9.25, 0.18, 43.01], [6.76, 10.46, 43.05], [8.19, 2.23, 42.18], [7.78, 8.32, 42.09], [10.18, 1.66, 40.49], [8.51, 10.27, 40.58], [0.75, 10.09, 39.58], [7.46, 1.89, 39.58], [9.27, 0.17, 38.04], [6.75, 10.45, 38.04], [8.22, 2.25, 37.05], [7.82, 8.35, 37.07], [10.18, 1.66, 35.52], [8.52, 10.27, 35.51], [0.73, 10.05, 34.5], [7.45, 1.87, 34.54], [9.24, 0.15, 32.99], [6.71, 10.37, 33.03], [8.3, 2.28, 31.99], [7.81, 8.38, 31.99], [0.85, 6.48, 43.01], [8.86, 6.26, 43.05], [10.29, 8.53, 42.18], [9.88, 4.12, 42.09], [1.78, 7.96, 40.49], [0.11, 6.07, 40.58], [2.85, 5.89, 39.58], [9.56, 8.19, 39.58], [0.87, 6.47, 38.04], [8.85, 6.25, 38.04], [10.32, 8.55, 37.06], [9.92, 4.14, 37.06], [1.79, 7.97, 35.54], [0.13, 6.08, 35.53], [2.86, 5.9, 34.53], [9.54, 8.16, 34.59], [0.85, 6.51, 33.05], [8.82, 6.28, 32.85], [10.32, 8.57, 31.97], [9.9, 4.12, 32.08], [7.15, 4.38, 43.01], [4.66, 4.16, 43.05], [6.09, 6.43, 42.18], [5.68, 2.02, 42.09], [8.08, 5.86, 40.49], [6.41, 3.97, 40.58], [9.15, 3.79, 39.58], [5.36, 6.09, 39.58], [7.17, 4.37, 38.04], [4.65, 4.15, 38.04], [6.13, 6.45, 37.06], [5.72, 2.05, 37.07], [8.1, 5.86, 35.53], [6.44, 3.97, 35.5], [9.13, 3.79, 34.5], [5.37, 6.06, 34.57], [7.17, 4.37, 32.94], [4.66, 4.15, 32.9], [6.16, 6.48, 31.96], [5.62, 1.94, 32.18]], "relaxed_positions_A": [[8.85, 6.67, 7.35], [3.6, 9.08, 7.35], [4.66, 7.72, 8.52], [9.91, 8.03, 8.52], [2.77, 10.4, 8.79], [8.02, 5.36, 8.79], [1.24, 8.83, 9.54], [9.36, 3.8, 9.66], [6.49, 6.92, 9.54], [4.11, 1.45, 9.66], [3.59, 6.32, 9.73], [8.84, 9.43, 9.73], [6.58, 4.08, 10.07], [1.33, 1.18, 10.06], [9.35, 6.61, 10.12], [4.09, 9.14, 10.12], [7.81, 7.96, 11.09], [7.98, 2.77, 11.01], [2.74, 2.49, 11.01], [2.55, 7.79, 11.09], [5.15, 0.3, 11.15], [10.4, 4.95, 11.15], [0.03, 10.23, 11.03], [5.27, 5.52, 11.03], [9.38, 1.3, 12.15], [4.13, 3.96, 12.15], [6.36, 9.26, 12.19], [1.11, 6.5, 12.19], [3.66, 1.14, 12.48], [1.59, 9.36, 12.47], [6.84, 6.39, 12.47], [8.91, 4.12, 12.48], [3.96, 6.82, 12.59], [6.53, 1.61, 12.39], [9.21, 8.94, 12.6], [1.27, 3.64, 12.39], [2.63, 5.23, 13.39], [7.88, 0.02, 13.39], [10.2, 2.61, 13.73], [0.32, 7.91, 13.74], [5.57, 7.84, 13.74], [4.94, 2.64, 13.73], [7.87, 5.25, 14.1], [2.62, 0.0, 14.1], [6.51, 3.66, 14.9], [3.98, 8.91, 14.9], [1.26, 1.59, 14.9], [9.23, 6.84, 14.9], [6.84, 9.36, 15.03], [8.91, 1.14, 15.03], [3.66, 4.11, 15.03], [1.59, 6.39, 15.03], [1.14, 9.23, 15.36], [6.39, 6.51, 15.36], [4.11, 1.26, 15.36], [9.36, 3.98, 15.36], [2.62, 2.62, 16.39], [2.62, 7.87, 16.39], [7.87, 7.87, 16.39], [7.87, 2.62, 16.39], [0.0, 5.59, 16.39], [5.25, 10.16, 16.39], [5.25, 4.91, 16.39], [0.0, 0.34, 16.39], [4.11, 6.51, 17.42], [9.36, 9.23, 17.42], [1.14, 3.98, 17.42], [6.39, 1.26, 17.42], [8.91, 6.39, 17.75], [6.84, 4.11, 17.75], [1.59, 1.14, 17.75], [3.66, 9.36, 17.75], [9.23, 1.59, 17.87], [1.26, 6.84, 17.87], [3.98, 3.66, 17.87], [6.51, 8.91, 17.87], [7.87, 0.0, 18.67], [2.62, 5.25, 18.67], [4.91, 7.87, 19.01], [5.59, 2.62, 19.01], [0.34, 2.62, 19.01], [10.16, 7.87, 19.01], [2.62, 0.0, 19.35], [7.87, 5.25, 19.35], [1.26, 8.91, 20.15], [9.23, 3.66, 20.15], [6.51, 6.84, 20.15], [3.98, 1.59, 20.15], [1.59, 4.11, 20.28], [3.66, 6.39, 20.28], [8.91, 9.36, 20.28], [6.84, 1.14, 20.28], [6.39, 3.98, 20.61], [1.14, 1.26, 20.61], [9.36, 6.51, 20.61], [4.11, 9.23, 20.61], [7.87, 7.87, 21.64], [7.87, 2.62, 21.64], [2.62, 2.62, 21.64], [2.62, 7.87, 21.64], [5.25, 0.34, 21.64], [0.0, 4.91, 21.64], [0.0, 10.16, 21.64], [5.25, 5.59, 21.64], [9.36, 1.26, 22.67], [4.11, 3.98, 22.67], [6.39, 9.23, 22.67], [1.14, 6.51, 22.67], [3.66, 1.14, 23.0], [1.59, 9.36, 23.0], [6.84, 6.39, 23.0], [8.91, 4.11, 23.0], [3.98, 6.84, 23.12], [6.51, 1.59, 23.12], [9.23, 8.91, 23.12], [1.26, 3.66, 23.12], [2.64, 5.22, 23.9], [7.89, 0.03, 23.91], [10.18, 2.61, 24.26], [0.31, 7.88, 24.27], [5.56, 7.88, 24.27], [4.93, 2.65, 24.26], [7.89, 5.27, 24.63], [2.64, 10.49, 24.62], [6.55, 3.68, 25.37], [4.0, 8.93, 25.6], [1.3, 1.57, 25.37], [9.25, 6.84, 25.62], [6.85, 9.38, 25.52], [8.91, 1.16, 25.52], [3.67, 4.1, 25.51], [1.6, 6.37, 25.5], [1.13, 9.21, 25.81], [6.39, 6.56, 25.82], [4.17, 1.26, 25.82], [9.39, 3.99, 25.82], [2.69, 2.57, 26.88], [2.5, 7.77, 26.92], [7.77, 8.01, 26.95], [7.95, 2.69, 26.9], [0.13, 5.52, 26.85], [5.38, 10.23, 26.86], [5.23, 4.99, 26.87], [10.5, 0.29, 26.89], [3.91, 6.43, 27.78], [9.16, 9.37, 27.85], [1.2, 3.88, 27.87], [6.44, 1.35, 27.96], [6.89, 4.22, 28.15], [1.68, 1.05, 28.16], [9.32, 1.65, 28.38], [1.18, 6.72, 28.28], [4.02, 3.63, 28.39], [6.45, 9.07, 28.32], [7.85, 10.49, 29.2], [2.59, 5.3, 29.12], [5.82, 2.93, 29.39], [0.58, 2.33, 29.42], [1.23, 4.1, 30.51], [7.35, 1.76, 30.51], [2.92, 2.23, 42.93], [0.43, 2.01, 42.97], [1.86, 4.28, 42.11], [1.45, 10.37, 42.02], [3.85, 3.72, 40.42], [2.18, 1.83, 40.51], [4.92, 1.64, 39.51], [1.13, 3.94, 39.51], [2.94, 2.22, 37.96], [0.42, 2.0, 37.96], [1.89, 4.32, 36.98], [1.47, 10.4, 37.0], [3.88, 3.74, 35.44], [2.2, 1.84, 35.45], [4.91, 1.63, 34.5], [1.17, 3.97, 34.48], [2.95, 2.24, 32.96], [0.43, 2.0, 32.94], [2.03, 4.38, 32.04], [1.48, 10.45, 31.96], [5.02, 8.53, 42.93], [2.53, 8.31, 42.97], [3.96, 0.08, 42.11], [3.55, 6.17, 42.02], [5.95, 10.02, 40.42], [4.28, 8.13, 40.51], [7.02, 7.94, 39.51], [3.23, 10.24, 39.51], [5.04, 8.52, 37.96], [2.52, 8.3, 37.96], [3.98, 0.11, 37.0], [3.59, 6.2, 37.02], [5.98, 10.02, 35.45], [4.31, 8.13, 35.43], [7.04, 7.92, 34.46], [3.23, 10.23, 34.52], [5.03, 8.52, 32.94], [2.51, 8.33, 32.76], [3.99, 0.12, 32.01], [3.67, 6.21, 31.94], [9.22, 0.13, 42.93], [6.73, 10.41, 42.97], [8.16, 2.18, 42.11], [7.75, 8.27, 42.02], [10.15, 1.62, 40.42], [8.48, 10.23, 40.51], [0.72, 10.04, 39.51], [7.43, 1.84, 39.51], [9.24, 0.12, 37.96], [6.72, 10.4, 37.96], [8.19, 2.21, 36.97], [7.79, 8.3, 37.01], [10.16, 1.64, 35.42], [8.51, 10.24, 35.43], [0.72, 10.03, 34.43], [7.45, 1.84, 34.44], [9.23, 0.15, 32.88], [6.72, 10.34, 32.93], [8.31, 2.28, 31.89], [7.82, 8.32, 31.98], [0.82, 6.43, 42.93], [8.83, 6.21, 42.97], [10.26, 8.48, 42.11], [9.85, 4.07, 42.02], [1.75, 7.92, 40.42], [0.08, 6.03, 40.51], [2.82, 5.84, 39.51], [9.53, 8.14, 39.51], [0.84, 6.42, 37.96], [8.82, 6.2, 37.96], [10.29, 8.51, 36.99], [9.88, 4.1, 37.01], [1.78, 7.95, 35.45], [0.11, 6.04, 35.45], [2.86, 5.88, 34.46], [9.54, 8.14, 34.51], [0.86, 6.48, 32.99], [8.82, 6.22, 32.82], [10.34, 8.55, 31.94], [9.92, 4.12, 32.02], [7.12, 4.33, 42.93], [4.63, 4.11, 42.97], [6.06, 6.38, 42.11], [5.65, 1.97, 42.02], [8.05, 5.82, 40.42], [6.38, 3.93, 40.51], [9.12, 3.74, 39.51], [5.33, 6.04, 39.51], [7.14, 4.32, 37.96], [4.62, 4.1, 37.96], [6.1, 6.41, 36.99], [5.68, 2.0, 37.0], [8.08, 5.83, 35.44], [6.42, 3.93, 35.42], [9.13, 3.76, 34.43], [5.37, 6.04, 34.49], [7.15, 4.33, 32.89], [4.65, 4.12, 32.83], [6.16, 6.46, 31.92], [5.65, 1.94, 32.1]], "largest_force_eV_per_A": 0.057}, "notes_on_the_results": {"warnings": ["Ho₂O₃'s bare levels, and so the dipole, are those of its partly filled plane, and may be far from a real surface's. So may the line-up, where the crystals hardly bond."]}, "run_times": ["structure search with the learned potential PET-MAD and D3 (260 atoms): 1,061 s on 16 vCPUs (AMD EPYC).", "r²SCAN+rVV10 potentials and edges of a bulk crystal in our DFT code (40 atoms): 13 s on 16 vCPUs (Intel Xeon).", "HSE06 band edges of a bulk crystal in our DFT code (40 atoms): 229 s on 60 vCPUs (Intel Xeon).", "r²SCAN+rVV10 relaxation of a slab in our DFT code, 8 runs (100 to 260 atoms): 95 to 3,674 s each on 16 vCPUs (Intel Xeon).", "r²SCAN+rVV10 single point of a slab in our DFT code, 2 runs (260 atoms): 775 to 790 s each on 60 vCPUs (AMD EPYC).", "r²SCAN+rVV10 single point of a slab in our DFT code, 3 runs (100 to 160 atoms): 66 to 463 s each on 16 vCPUs (AMD EPYC, Intel Xeon)."]}